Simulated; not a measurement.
{"formula": "Y8AgIn3", "space_group": "P6_3mc", "property": "orbital make-up of the electronic states", "method": {"name": "r²SCAN, with Löwdin's projections of the states", "program": "our DFT code", "known_error": "In our tests on 61 crystals, our DFT code and VASP agreed within 0.05 eV on a centre and 1 point on a share nine times in ten, but another choice of orbitals often changes a share by 10 to 60% of itself, and typically moves a centre by 0.1 eV, or by 0.3 for an early metal's d and 0.7 for a metal's p."}, "notes": ["Our DFT code projects the states on free atoms' orbitals, made orthogonal by Löwdin's method, and our own script averages over energy, so counts and shares are approximate.", "A shell's centre is the mean energy of the middle 80% of its filled states, over all its element's atoms, and its marks are the means around their 10% and 90% points. Its count includes its share of the bonds, so a formally empty shell has one too.", "Energies are from the Fermi level, and states are counted down to −12 eV, or −17 for Y 4d, In 5s and In 5p. A shell may have gaps between its marks, so its centre is a mean and needn't be a level. Weight in a distant band can pull a mark far out, and the centre too.", "Densities of states are of both spins, and are converged to about 5%, except beside narrow peaks and in dips. Those at the Fermi level are averaged over about 0.1 eV, so beside a steep edge they take in its tail.", "The rest of the states lies in shells that aren't named, such as most elements' outer s, or in no orbital, as between the atoms. Most metals' empty p shells aren't projected on, so their neighbours' counts and shares take in part of that weight.", "The d shell of Y is wide enough to take in part of the neighbours' states, so its weight in the filled states and at the Fermi level can be too high.", "These states are calculated without spin–orbit coupling, which would split In 5p.", "The remaining notes are on the crystal's structure and ground state.", "r²SCAN can give a metal moments that are too large, or that the real one lacks, and can choose the wrong order."], "structure": {"cell": {"a": 10.662, "c": 6.889}, "sites": [["Y", "2a", 0, 0, 0], ["Y", "2b", "1/3", "2/3", 0.1297], ["Y", "6c", 0.171, 0.829, 0.7635], ["Y", "6c", 0.4769, 0.5231, 0.4793], ["Ag", "2b", "1/3", "2/3", 0.7135], ["In", "6c", 0.1656, 0.8344, 0.2431]], "relaxed_in": "r²SCAN", "starting_structure": "a guess, made by putting other elements into another crystal's structure, and relaxing or resizing it with learned potentials"}, "values": {"filled_shells": {"Y 4d": {"electrons_per_atom": 2.0, "centre_eV": -1.5, "lower_mark_eV": -4.4, "upper_mark_eV": -0.3}, "Ag 4d": {"electrons_per_atom": 9.7, "centre_eV": -5.34, "lower_mark_eV": -5.4, "upper_mark_eV": -5.3}, "In 5s": {"electrons_per_atom": 1.2, "centre_eV": -5.85, "lower_mark_eV": -6.6, "upper_mark_eV": -4.1}, "In 5p": {"electrons_per_atom": 2.6, "centre_eV": -1.81, "lower_mark_eV": -3.3, "upper_mark_eV": -0.7}}, "states_at_the_fermi_level_per_eV_per_atom": 0.76, "mean_states_per_eV_per_atom_in_ranges_from_the_fermi_level": {"−1.5 to 0 eV": 0.8, "−0.3 to 0 eV": 0.56, "0 to 0.3 eV": 0.95, "0 to 1.5 eV": 1.07}, "shares_at_the_fermi_level_percent": {"Y 4d": 83, "In 5p": 8, "Ag 4d": 1, "In 5s": 1, "the rest": 7}, "states_at_the_fermi_level_per_eV_per_atom_of_its_element": {"Y 4d": 0.95, "Ag 4d": 0.12, "In 5s": 0.016, "In 5p": 0.24}}, "ground_state": {"method": "r²SCAN", "program": "our DFT code", "energy_above_hull_meV_per_atom": 0, "magnetic_order": "antiferromagnetic"}, "notes_on_the_results": {"notes": ["Within 1.5 eV of the Fermi level the density of states, per eV and atom and averaged over about 0.1 eV, is highest (1.34) at +1.40 eV. Within 1.5 eV of the Fermi level it is lowest (0.36) at −0.35 eV."]}, "run_times": {"this_property": ["Our DFT code, r²SCAN single point with density of states (48 atoms, 60 k-points, 280-point k-mesh for the density of states, spin-polarised): 70 min on 16 vCPUs (Intel Xeon)."]}}